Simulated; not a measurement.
{"material": "Pm-3m ZrRu(111) on P2₁ Te₂O₅(100)", "family": "metals on semiconductors and insulators", "design": {"substrate": "Te2O5", "film": "ZrRu", "fit": 1}, "method": "One abrupt interface between two stoichiometric slabs in vacuum, at 0 K, with the film strained to the substrate. Indices are on the axes of each space group's standard setting. Each crystal was relaxed beforehand in r²SCAN+rVV10 in VASP. The learned potential PET-MAD ranked its faces and endings, and with D3 chose the arrangement, and but for magnetic metals and some other magnets set the film's thinning and inner displacements and each slab's far face, which DFT holds as they are. r²SCAN+rVV10 in our DFT code (PAW, 480 eV, dipole correction) relaxed up to 6 Å on each side of the interface, and the same atoms of each slab alone, for up to three pairs of endings. The values are those of the pair with the highest work of separation less the cost of its two cuts, which is the potential's less what the bare slabs gain in DFT. Band edges are those of the unstrained bulk crystals in HSE06, plus any spin–orbit shift from r²SCAN in VASP, lined up by the atoms' potentials in each slab's middle, and followed to the interface along any field there.", "check_against_measurements": {"summary": "The barriers were compared with published measurements on 249 pairs, whatever face was measured and with a pair's two barriers related by its measured gap, and were 0.45 eV off for electrons and 0.53 for holes (root mean square), with the largest misses on wide gaps. Their differences between two substrates under one metal beat predicting none, though for electrons only narrowly without the gaps of over 5 eV, but those between two metals on one substrate didn't: they were 0.44 eV off against 0.38, though 70% of those measured at 0.2 eV or more had the right sign. The works were compared with those of 62 pairs, mostly from liquid drops on ceramics or glass and then raised by 28% (the median by which the solid metals' calculated surface energies exceed their liquids' measured surface tensions), and were 0.76 J/m² too high on average, most of all on nitrides, SiC and diamond, and their differences were worse than predicting none (1.04 against 0.54 J/m²). The dipole is unchecked. Where two metals' barriers were calculated to differ by 0.65 eV or more, the measured difference was typically a third of that, so a ranking of metals is the calculation's, and may not hold in real contacts. The 25 electron barriers that were calculated at 0.6 eV or less, with 1.5 eV or more for holes, were 0.5 eV too low on average. About a fifth of the library was added after this comparison: most of its magnets, ordered alloys and semimetals, every crystal of over 24 atoms, and those with Pr, Nd or a noble gas. Eleven electron barriers with those metals, seven of them Cr's, were then 0.77 eV off, or 0.43 without Cr on BN, which was 2.2 eV too low. Three more were stopped unfinished.", "properties": {"electron barrier": {"bar": "missed, with an error in a change of substrate of 0.63 eV, against a bar of 0.40 and 1.31 for predicting no change", "least_change_taken_as_resolved": "0.65 eV"}, "hole barrier": {"bar": "missed, with an error in a change of substrate of 0.80 eV, against a bar of 0.40 and 1.71 for predicting no change", "least_change_taken_as_resolved": "0.8 eV"}}, "failed": {"a barrier's change between two metals on one substrate": "an error of 0.44 eV, against a bar of 0.40 and 0.38 for predicting no change", "work of separation": "an error in a change of 1.04 J/m², against a bar of 0.45 and 0.54 for predicting no change"}}, "known_limit": "Against measurements of liquid metals on crystals with a gap, this method's works of separation did worse than predicting no change. They are those of ideal, clean faces, and can be many times the measured ones, above all on diamond, SiC and nitrides.", "warnings": ["Nothing tests how far the two crystals would react in time, or whether this interface could be grown. Other faces, endings or oxygen contents can give very different values."], "caution": "Some of these results are doubtful; see the notes after them.", "substrate": {"formula": "Te2O5", "space_group": "P2_1", "lattice_lengths_A": [5.371, 4.681, 7.903], "face": "(100)", "cells_in_the_ending": 1, "outer_planes_before_relaxing": "O, O at 0.6 Å, Te at 1.1 Å, TeO₂ at 1.7 Å", "on_the_relaxed_bare_face": "each element's outermost atom lies at a depth of 0.0 Å for O and 1.7 Å for Te", "hse06_gap_eV": 3.33, "r2scan_rvv10_gap_without_spin_orbit_coupling_eV": 2.56, "spin_orbit_coupling_included": true, "bare_ionisation_energy_eV": 9.52, "bare_electron_affinity_eV": 6.19}, "film": {"formula": "ZrRu", "space_group": "Pm-3m", "lattice_lengths_A": [3.254, 3.254, 3.254], "face": "(111)", "cells_in_the_ending": 1, "outer_planes_before_relaxing": "Zr, Ru at 0.9 Å, Zr at 1.9 Å, Ru at 2.8 Å", "on_the_relaxed_bare_face": "each element's outermost atom lies at a depth of 0.0 Å for Zr and 0.9 Å for Ru", "note": "The lattice lengths are the unstrained crystal's, and the bare levels the strained film's.", "bare_work_function_eV": 3.09}, "fit": "2 cells of ZrRu(111) on 1 of Te₂O₅(100), with [10-1] along [010], in 37.0 Å² and 84 atoms; the film is strained by +1.7% and −0.9% in the plane and −0.3% along its normal", "values": {"electron_barrier_eV": -0.29, "hole_barrier_eV": 3.62, "work_of_separation_J_per_m2": 6.48, "shortest_distance_across_A": 2.0, "interface_dipole_eV": -2.81}, "standard_errors": {"work_of_separation_J_per_m2": 0.55, "electron_barrier_eV": 0.3, "hole_barrier_eV": 0.3, "interface_dipole_eV": 0.3, "shortest_distance_across_A": 0.04}, "definitions": {"electron_barrier_eV": "The substrate's conduction edge less the Fermi level.", "hole_barrier_eV": "The Fermi level less the substrate's valence edge.", "work_of_separation_J_per_m2": "The energy to part the interface into two relaxed slabs, with the film still strained.", "shortest_distance_across_A": "The shortest distance between an atom of the substrate and one of the film.", "interface_dipole_eV": "How far joining raises the film's levels against the substrate's, from where a common vacuum level puts them.", "standard_errors": "Rough allowances for tied endings, a field in a slab, charge in r²SCAN's bands or a semimetal's gap on the k-mesh. They aren't statistical, and leave out the method's own error."}, "search": ["the learned potential PET-MAD, with D3's dispersion, relaxed 64 placings of 4 pairs of endings, and has a work of separation of 5.74 J/m² for this one", "Te₂O₅ ends, before relaxing and in one cell of its face, in O, O at 0.6 Å, Te at 1.1 Å, TeO₂ at 1.7 Å", "ZrRu ends, before relaxing and in one cell of its face, in Zr, Ru at 0.9 Å, Zr at 1.9 Å, Ru at 2.8 Å"], "other_endings": ["in the same DFT with Te₂O₅ ending in O, O at 1.0 Å, Te at 1.4 Å, TeO₂ at 2.0 Å, which ranks 1.09 J/m² behind: electron barrier −0.10 eV, hole barrier 3.43 eV, dipole −3.00 eV and work of separation 5.38 J/m², with a bare ionisation energy of 9.52 eV for Te₂O₅ and Zr–O nearest across (its joined cell's furthest atom, of O, moved 2.32 Å; less sure, for charge in r²SCAN's own bands, a negative barrier, a rearranged joined cell and the start of a reaction or of mixing)", "another pair of endings ties with the first, in this ranking or in the potential's alone, so its values could have come first"], "bonding": "shortest distance across 2.00 Å (Zr–O, the film's atom first); contacts within 1.17 times their covalent radii and 0.7 Å of both atoms' shortest: Zr–O 27.0 per nm² at 2.00–2.70 Å, Ru–O 8.1 per nm² at 2.03–2.16 Å", "structure": {"cell_A": [[4.681, 0.0, 0.0], [0.0, 7.903, 0.0], [0.0, 0.0, 48.0]], "symbols": "O O Te O Te O O O O Te O Te O O O O Te O Te O O O O Te O Te O O O O Te O Te O O O O Te O Te O O O O Te O Te O O O O Te O Te O O Ru Zr Ru Zr Ru Zr Ru Zr Ru Zr Ru Zr Ru Zr Ru Zr Ru Zr Ru Zr Ru Zr Ru Zr Ru Zr Ru Zr", "substrate_atoms": 56, "positions_from_the_learned_potential_A": [[1.7, 5.21, 6.91], [0.93, 2.92, 8.1], [1.8, 4.56, 8.57], [2.83, 6.15, 9.12], [0.09, 1.4, 9.12], [1.78, 0.6, 9.29], [3.09, 3.53, 9.59], [0.65, 5.09, 10.03], [4.1, 0.11, 10.66], [2.42, 7.15, 10.7], [0.49, 2.46, 10.7], [4.17, 4.0, 11.22], [3.3, 5.56, 11.73], [3.05, 2.8, 12.26], [0.73, 4.26, 12.65], [0.98, 1.48, 13.29], [1.84, 3.07, 13.73], [2.78, 4.66, 14.23], [0.01, 7.88, 14.32], [1.65, 6.99, 14.4], [3.06, 2.07, 14.87], [0.72, 3.55, 15.26], [3.99, 6.53, 15.73], [2.35, 5.64, 15.82], [0.44, 0.96, 15.9], [4.18, 2.55, 16.4], [3.33, 4.14, 16.84], [3.05, 1.41, 17.47], [0.71, 2.81, 17.85], [0.98, 0.08, 18.48], [1.84, 1.67, 18.91], [2.78, 3.25, 19.42], [0.01, 6.48, 19.5], [1.65, 5.59, 19.59], [3.06, 0.67, 20.06], [0.72, 2.15, 20.45], [3.99, 5.13, 20.92], [2.35, 4.24, 21.0], [0.44, 7.46, 21.09], [4.18, 1.14, 21.59], [3.33, 2.74, 22.03], [3.2, 0.0, 22.82], [0.81, 1.41, 22.99], [4.01, 5.36, 25.03], [1.66, 0.03, 24.0], [2.21, 1.26, 25.27], [3.08, 3.49, 25.47], [4.67, 2.54, 25.34], [2.6, 6.69, 27.12], [4.57, 7.85, 25.71], [2.01, 2.81, 27.27], [0.58, 1.37, 27.11], [3.9, 4.19, 27.21], [4.38, 6.16, 26.73], [2.51, 1.13, 29.31], [2.6, 5.08, 29.34], [1.42, 4.3, 41.09], [3.76, 2.97, 40.52], [3.76, 5.59, 39.51], [1.42, 4.27, 38.64], [3.76, 2.95, 37.71], [3.76, 5.57, 36.78], [1.42, 4.24, 35.82], [3.76, 2.92, 34.88], [3.77, 5.55, 33.97], [1.41, 4.23, 33.03], [3.71, 2.88, 32.13], [3.77, 5.54, 31.06], [1.18, 4.17, 30.51], [3.33, 3.07, 28.91], [3.76, 0.34, 41.09], [1.42, 6.93, 40.52], [1.42, 1.64, 39.51], [3.76, 0.32, 38.64], [1.42, 6.9, 37.71], [1.42, 1.62, 36.78], [3.76, 0.29, 35.82], [1.42, 6.87, 34.88], [1.41, 1.59, 33.98], [3.77, 0.27, 33.01], [1.47, 6.85, 32.12], [1.41, 1.6, 31.08], [3.99, 0.22, 30.43], [1.82, 7.05, 29.0]], "relaxed_positions_A": [[1.7, 5.21, 6.91], [0.93, 2.92, 8.1], [1.8, 4.56, 8.57], [2.83, 6.15, 9.12], [0.09, 1.4, 9.12], [1.78, 0.6, 9.29], [3.09, 3.53, 9.59], [0.65, 5.09, 10.03], [4.1, 0.11, 10.66], [2.42, 7.15, 10.7], [0.49, 2.46, 10.7], [4.17, 4.0, 11.22], [3.3, 5.56, 11.73], [3.05, 2.8, 12.26], [0.73, 4.26, 12.65], [0.98, 1.48, 13.29], [1.84, 3.07, 13.73], [2.78, 4.66, 14.23], [0.01, 7.88, 14.32], [1.65, 6.99, 14.4], [3.06, 2.07, 14.87], [0.72, 3.55, 15.26], [3.99, 6.53, 15.73], [2.35, 5.64, 15.82], [0.44, 0.96, 15.9], [4.18, 2.55, 16.4], [3.33, 4.14, 16.84], [3.05, 1.41, 17.47], [0.71, 2.81, 17.85], [0.98, 0.08, 18.48], [1.84, 1.67, 18.91], [2.78, 3.25, 19.42], [0.01, 6.48, 19.5], [1.65, 5.59, 19.59], [3.06, 0.67, 20.06], [0.72, 2.15, 20.45], [3.99, 5.13, 20.92], [2.35, 4.24, 21.0], [0.44, 7.46, 21.09], [4.18, 1.14, 21.59], [3.33, 2.74, 22.03], [3.13, -0.01, 22.72], [0.74, 1.41, 23.02], [3.18, 5.7, 24.9], [1.72, 0.1, 24.04], [2.47, 1.4, 25.11], [2.88, 3.49, 24.84], [4.67, 3.31, 25.03], [2.42, 6.79, 27.29], [4.66, 7.74, 25.96], [0.84, 3.04, 29.05], [0.34, 1.18, 27.61], [2.62, 3.77, 26.75], [3.99, 6.05, 26.56], [2.54, 1.11, 29.54], [2.9, 5.06, 29.34], [1.6, 4.34, 41.26], [3.94, 3.02, 40.69], [3.94, 5.64, 39.68], [1.6, 4.32, 38.81], [3.94, 2.99, 37.88], [3.94, 5.62, 36.94], [1.6, 4.29, 35.99], [3.94, 2.97, 35.05], [3.95, 5.61, 34.15], [1.6, 4.29, 33.22], [3.91, 2.96, 32.34], [3.93, 5.55, 31.17], [1.4, 4.35, 30.67], [2.84, 3.04, 28.61], [3.94, 0.39, 41.26], [1.6, 6.97, 40.69], [1.6, 1.69, 39.68], [3.94, 0.37, 38.81], [1.6, 6.95, 37.88], [1.6, 1.67, 36.94], [3.94, 0.34, 35.99], [1.6, 6.92, 35.05], [1.59, 1.64, 34.13], [3.93, 0.31, 33.16], [1.63, 6.9, 32.27], [1.53, 1.69, 31.28], [4.12, 0.23, 30.47], [1.85, 7.0, 29.26]], "largest_force_eV_per_A": 0.041}, "notes_on_the_results": {"warnings": ["The Fermi level has reached r²SCAN's own conduction band, whose carriers hold it back, so the barriers are less sure. The edges are read just behind the relaxed atoms.", "A negative barrier's size isn't reliable, since the edges were corrected after the charge had settled, and the k-mesh misses the band's extremum. It means that there is little or no barrier, and that the other is about the gap.", "The joined cell has rearranged, moving an atom of O in Te₂O₅ by 4.4 Å and an atom of Zr in ZrRu by 1.4 Å, and another search could end elsewhere.", "The crystals have begun to react or mix, and the values include that. These atoms have lost at least half of their shortest bonds to their own crystal, and are bonded to the other: 3 O of Te₂O₅ (from Te to Zr), 1 Te of Te₂O₅ (from O to Zr), 2 O of Te₂O₅ (from Te to Ru) and 1 Zr of ZrRu (from Ru to O).", "Alone, the slab of Te₂O₅ has rearranged, moving an atom of O by 1.8 Å. Its bare levels are that slab's, and the work is measured against it."]}, "run_times": ["structure search with the learned potential PET-MAD and D3 (84 atoms): 360 s on 16 vCPUs (AMD EPYC).", "r²SCAN+rVV10 potentials and edges of a bulk crystal in our DFT code (14 atoms): 13 s on 16 vCPUs (AMD EPYC).", "HSE06 band edges of a bulk crystal in our DFT code (14 atoms): 17 s on 16 vCPUs (AMD EPYC).", "r²SCAN+rVV10 relaxation of a slab in our DFT code, 5 runs (28 to 84 atoms): 33 to 415 s each on 16 vCPUs (AMD EPYC, Intel Xeon).", "r²SCAN+rVV10 single point of a slab in our DFT code, 5 runs (28 to 84 atoms): 27 to 510 s each on 16 vCPUs (AMD EPYC, Intel Xeon)."]}